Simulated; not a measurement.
{"material": "R-3m RbLaO₂(10-14) on I-42d CuAlS₂(110)", "family": "junctions of semiconductors and insulators", "design": {"substrate": "CuAlS2", "film": "RbLaO2", "fit": 1}, "method": "One abrupt interface between two stoichiometric slabs in vacuum, at 0 K, with the film strained to the substrate. Indices are on the axes of each space group's standard setting. Each crystal was relaxed beforehand in r²SCAN+rVV10 in VASP. The learned potential PET-MAD ranked its faces and endings, and with D3 chose the arrangement, and but for magnetic metals and some other magnets set the film's thinning and inner displacements and each slab's far face, which DFT holds as they are. r²SCAN+rVV10 in our DFT code (PAW, 480 eV, dipole correction) relaxed up to 6 Å on each side of the interface, and the same atoms of each slab alone, for up to three pairs of endings. The values are those of the pair with the highest work of separation less the cost of its two cuts, which is the potential's less what the bare slabs gain in DFT. Band edges are those of the unstrained bulk crystals in HSE06, plus any spin–orbit shift from r²SCAN in VASP, lined up by the atoms' potentials in each slab's middle, and followed to the interface along any field there.", "check_against_measurements": {"summary": "The valence offsets were compared with published measurements on 103 pairs, whatever face was measured, and the conduction offsets on 40, many of them derived from measured gaps. They were 0.91 and 0.93 eV off (root mean square). Half of the valence offsets were within 0.38 eV, but 19 missed by over 1 eV, and the worst by 3.9 eV. Sorted afterwards, those with a face that is said to be made neutral by a partly filled plane, or with a warning of a field, did no better than predicting no change, and those with a gap of over 6 eV were about 1.2 eV off. The work and the dipole are unchecked. About a fifth of the library was added after this comparison: most of its magnets, ordered alloys and semimetals, every crystal of over 24 atoms, and those with Pr, Nd or a noble gas.", "properties": {"valence offset": {"bar": "missed, with a mean error in a change of 0.92 eV, against a bar of 0.35 and 1.76 for predicting no change", "least_change_taken_as_resolved": "0.95 eV"}, "conduction offset": {"bar": "missed, with a mean error in a change of 0.70 eV, against a bar of 0.35 and 1.42 for predicting no change", "least_change_taken_as_resolved": "0.95 eV"}}}, "known_limit": "Our DFT code often warns that a k-mesh, which is shifted off Γ, lacks the crystal's symmetry. For 107 bulk crystals with that warning, the HSE06 gaps were within 0.1 eV of VASP's. Its effect on the slabs is untested.", "warnings": ["Nothing tests how far the two crystals would react in time, or whether this interface could be grown. Other faces, endings or oxygen contents can give very different values."], "caution": "Some of these results are doubtful; see the notes after them.", "substrate": {"formula": "CuAlS2", "space_group": "I-42d", "lattice_lengths_A": [5.277, 5.277, 10.446], "face": "(110)", "cells_in_the_ending": 1, "outer_planes_before_relaxing": "CuAlS₂, CuAlS₂ at 1.9 Å", "on_the_relaxed_bare_face": "each element's outermost atom lies at a depth of 0.0 Å for S, 0.9 Å for Cu and 0.9 Å for Al", "hse06_gap_eV": 3.14, "r2scan_rvv10_gap_without_spin_orbit_coupling_eV": 2.24, "spin_orbit_coupling_included": true, "bare_ionisation_energy_eV": 6.41, "bare_electron_affinity_eV": 3.27}, "film": {"formula": "RbLaO2", "space_group": "R-3m", "lattice_lengths_A": [3.722, 3.722, 19.47], "face": "(10-14)", "cells_in_the_ending": 1, "outer_planes_before_relaxing": "RbLaO, O at 0.5 Å, RbLaO at 2.8 Å", "on_the_relaxed_bare_face": "each element's outermost atom lies at a depth of 0.0 Å for Rb, 0.1 Å for O and 0.3 Å for La", "note": "The lattice lengths are the unstrained crystal's, and the bare levels the strained film's.", "hse06_gap_eV": 4.75, "r2scan_rvv10_gap_without_spin_orbit_coupling_eV": 3.78, "spin_orbit_coupling_included": true, "bare_ionisation_energy_eV": 4.54, "bare_electron_affinity_eV": -0.21}, "fit": "4 cells of RbLaO₂(10-14) on 3 of CuAlS₂(110), with [1-210] along [1-10], in 116.9 Å² and 232 atoms; the film is strained by +0.7% and +0.2% in the plane and −0.2% along its normal", "values": {"valence_offset_eV": -0.99, "conduction_offset_eV": 0.62, "work_of_separation_J_per_m2": 0.97, "shortest_distance_across_A": 1.72, "interface_dipole_eV": -2.86, "alignment": "straddling (type I), with the lower conduction edge in CuAlS₂ and the higher valence edge in CuAlS₂"}, "standard_errors": {}, "definitions": {"valence_offset_eV": "The film's valence edge less the substrate's.", "conduction_offset_eV": "The film's conduction edge less the substrate's.", "work_of_separation_J_per_m2": "The energy to part the interface into two relaxed slabs, with the film still strained.", "shortest_distance_across_A": "The shortest distance between an atom of the substrate and one of the film.", "interface_dipole_eV": "How far joining raises the film's levels against the substrate's, from where a common vacuum level puts them."}, "search": ["the learned potential PET-MAD, with D3's dispersion, relaxed 32 placings, and has a work of separation of 0.98 J/m² for this one", "CuAlS₂ ends, before relaxing and in one cell of its face, in CuAlS₂, CuAlS₂ at 1.9 Å", "RbLaO₂ ends, before relaxing and in one cell of its face, in RbLaO, O at 0.5 Å, RbLaO at 2.8 Å"], "other_endings": [], "bonding": "shortest distance across 1.72 Å (O–Al, the film's atom first); contacts within 1.17 times their covalent radii and 0.7 Å of both atoms' shortest: O–Al 1.7 per nm² at 1.72–1.75 Å, La–S 3.4 per nm² at 2.97–3.34 Å, Rb–S 3.4 per nm² at 3.07–3.28 Å, Rb–Cu 0.9 per nm² at 3.62 Å, La–Cu 0.9 per nm² at 3.93 Å", "structure": {"cell_A": [[4.338, 6.073, 0.0], [-14.919, 6.073, 0.0], [0.0, 0.0, 50.4]], "symbols": "S Cu Al S S Cu Al S S Cu Al S S Cu Al S S Cu Al S S Cu Al S S Cu Al S S Cu Al S S Cu Al S S Cu Al S S Cu Al S S Cu Al S S Cu Al S S Cu Al S S Cu Al S S Cu Al S S Cu Al S S Cu Al S S Cu Al S S Cu Al S S Cu Al S S Cu Al S S Cu Al S S Cu Al S S Cu Al S S Cu Al S S Cu Al S S Cu Al S S Cu Al S S Cu Al S O Rb La O O Rb La O O Rb La O O Rb La O O Rb La O O Rb La O O Rb La O O Rb La O O Rb La O O Rb La O O Rb La O O Rb La O O Rb La O O Rb La O O Rb La O O Rb La O O Rb La O O Rb La O O Rb La O O Rb La O O Rb La O O Rb La O O Rb La O O Rb La O O Rb La O O Rb La O O Rb La O O Rb La O", "substrate_atoms": 120, "positions_from_the_learned_potential_A": [[-9.5, 11.4, 6.99], [-5.64, 6.25, 7.9], [-7.75, 3.42, 7.91], [-5.28, 8.42, 7.36], [-8.46, 8.26, 9.17], [-1.89, 5.83, 9.01], [-6.37, 9.09, 9.19], [-10.58, 5.28, 9.26], [-5.29, 8.34, 11.05], [-3.12, 9.09, 11.01], [-5.27, 6.08, 11.05], [-9.48, 11.4, 11.08], [-10.63, 5.33, 12.9], [-6.33, 9.11, 12.93], [-2.08, 6.07, 12.93], [-8.49, 8.33, 12.95], [-9.53, 11.37, 14.77], [-5.29, 6.07, 14.79], [-7.46, 3.04, 14.79], [-5.25, 8.37, 14.82], [-8.46, 8.37, 16.63], [-2.08, 6.07, 16.66], [-6.33, 9.11, 16.66], [-10.66, 5.29, 16.68], [-5.28, 8.33, 18.5], [-7.46, 3.04, 18.52], [-5.29, 6.07, 18.52], [-9.5, 11.41, 18.55], [-10.67, 5.36, 20.42], [-6.41, 9.13, 20.35], [-2.05, 6.1, 20.35], [-8.58, 8.36, 20.47], [-9.46, 11.33, 22.3], [-5.17, 5.91, 22.3], [-3.25, 9.1, 22.13], [-5.31, 8.26, 22.18], [-8.39, 8.27, 24.16], [-8.79, 6.14, 23.64], [-6.16, 8.91, 24.19], [-10.58, 5.07, 24.3], [-1.0, 5.33, 6.99], [-12.05, 6.25, 7.9], [-9.83, 9.49, 7.91], [-11.7, 8.42, 7.36], [0.04, 2.18, 9.17], [-8.3, 5.83, 9.01], [2.13, 3.02, 9.19], [2.25, 5.28, 9.26], [-11.71, 8.34, 11.05], [-9.54, 9.09, 11.01], [-11.69, 6.08, 11.05], [-0.98, 5.32, 11.08], [2.21, 5.33, 12.9], [2.17, 3.04, 12.93], [-8.5, 6.07, 12.93], [0.01, 2.26, 12.95], [-1.03, 5.29, 14.77], [-11.71, 6.07, 14.79], [-9.54, 9.11, 14.79], [-11.67, 8.37, 14.82], [0.04, 2.3, 16.63], [-8.5, 6.07, 16.66], [2.17, 3.04, 16.66], [2.18, 5.29, 16.68], [-11.7, 8.33, 18.5], [-9.54, 9.11, 18.52], [-11.71, 6.07, 18.52], [-1.0, 5.33, 18.55], [2.28, 5.25, 20.32], [-12.63, 9.0, 20.6], [-8.54, 6.11, 20.36], [0.09, 2.23, 20.38], [-0.95, 5.31, 22.13], [-11.57, 6.07, 22.5], [-9.59, 9.05, 22.4], [-11.75, 8.38, 22.68], [-0.17, 2.29, 24.06], [3.91, 6.15, 23.59], [1.87, 3.2, 24.51], [1.94, 5.41, 24.24], [-7.42, 5.33, 6.99], [0.78, 6.25, 7.9], [-1.33, 3.42, 7.91], [-3.2, 2.35, 7.36], [-2.04, 8.26, 9.17], [-10.39, 11.91, 9.01], [-4.29, 3.02, 9.19], [-4.16, 5.28, 9.26], [-3.21, 2.27, 11.05], [-1.04, 3.02, 11.01], [1.15, 6.08, 11.05], [-7.4, 5.32, 11.08], [-4.21, 5.33, 12.9], [-4.25, 3.04, 12.93], [-0.0, 0.0, 12.93], [-2.07, 8.33, 12.95], [-7.45, 5.29, 14.77], [1.13, 6.07, 14.79], [-1.04, 3.04, 14.79], [-3.17, 2.3, 14.82], [-2.04, 8.37, 16.63], [-0.0, 0.0, 16.66], [-4.25, 3.04, 16.66], [-4.24, 5.29, 16.68], [-3.2, 2.26, 18.5], [-1.04, 3.04, 18.52], [1.13, 6.07, 18.52], [-7.42, 5.33, 18.55], [-4.17, 5.33, 20.32], [-4.28, 3.05, 20.43], [-10.53, 12.11, 20.43], [-2.07, 8.34, 20.35], [-7.4, 5.27, 22.13], [1.26, 5.97, 22.19], [-1.02, 3.05, 22.15], [-3.11, 2.21, 22.18], [-2.02, 8.54, 23.93], [-2.37, 6.37, 23.44], [-4.54, 3.55, 23.18], [-4.15, 5.39, 24.27], [-3.07, 6.5, 43.23], [-6.11, 6.38, 43.41], [-9.35, 8.7, 43.11], [-6.91, 9.24, 42.93], [-9.12, 8.53, 40.79], [-3.59, 6.87, 40.5], [-6.72, 9.1, 40.57], [-8.7, 3.64, 40.29], [-6.61, 9.03, 38.09], [-9.58, 8.86, 37.85], [-6.39, 6.57, 37.85], [-4.01, 7.15, 37.61], [-6.23, 6.47, 35.41], [-7.04, 9.33, 35.17], [-3.85, 7.05, 35.17], [-12.18, 6.11, 34.93], [-3.69, 6.95, 32.72], [-6.66, 6.77, 32.49], [-9.85, 9.04, 32.48], [-7.47, 9.62, 32.24], [-9.75, 8.94, 30.09], [-4.13, 7.26, 29.81], [-7.35, 9.58, 29.76], [-9.3, 4.07, 29.45], [-7.27, 9.53, 27.5], [-12.44, 6.18, 26.57], [-9.27, 4.2, 27.0], [-5.45, 8.26, 25.62], [-11.62, 8.02, 43.23], [0.26, 1.83, 43.41], [-2.98, 4.14, 43.11], [-0.53, 4.69, 42.93], [-2.75, 3.98, 40.79], [-12.13, 8.39, 40.5], [-0.34, 4.55, 40.57], [2.01, 5.16, 40.29], [-0.23, 4.48, 38.09], [-3.2, 4.3, 37.85], [-0.02, 2.02, 37.85], [-12.55, 8.67, 37.61], [0.14, 1.92, 35.41], [-0.66, 4.78, 35.17], [-12.39, 8.57, 35.17], [-1.47, 7.63, 34.93], [-12.23, 8.47, 32.72], [-0.29, 2.22, 32.49], [-3.48, 4.49, 32.48], [-1.09, 5.07, 32.24], [-3.34, 4.38, 30.03], [-12.6, 8.7, 29.69], [-0.94, 4.94, 29.78], [1.45, 5.54, 29.58], [-0.63, 4.75, 27.44], [-1.48, 7.3, 26.74], [1.72, 5.47, 27.17], [1.96, 2.96, 26.23], [-5.24, 3.46, 43.23], [-3.94, 9.42, 43.41], [-11.52, 5.66, 43.11], [-9.08, 6.2, 42.93], [-11.29, 5.5, 40.79], [-5.76, 3.84, 40.5], [-8.89, 6.07, 40.57], [-6.53, 6.68, 40.29], [-8.77, 5.99, 38.09], [-11.75, 5.82, 37.85], [-8.56, 3.54, 37.85], [-6.18, 4.12, 37.61], [-8.4, 3.43, 35.41], [-9.21, 6.3, 35.17], [-6.02, 4.01, 35.17], [-10.01, 9.15, 34.93], [-5.86, 3.91, 32.72], [-8.83, 3.74, 32.49], [-12.02, 6.01, 32.48], [-9.64, 6.59, 32.24], [-11.87, 5.97, 30.1], [-6.42, 4.25, 29.75], [-9.52, 6.54, 29.78], [-7.09, 7.14, 29.44], [-9.44, 6.54, 27.41], [-10.1, 9.34, 26.72], [-7.18, 7.1, 27.01], [-7.01, 4.79, 27.11], [-9.45, 11.05, 43.23], [2.43, 4.86, 43.41], [-0.81, 7.18, 43.11], [-2.7, 1.65, 42.93], [-0.58, 7.01, 40.79], [-9.96, 11.43, 40.5], [-2.51, 1.51, 40.57], [-0.16, 2.12, 40.29], [-2.4, 1.44, 38.09], [-1.04, 7.34, 37.85], [2.15, 5.05, 37.85], [-10.39, 11.71, 37.61], [2.31, 4.95, 35.41], [-2.83, 1.74, 35.17], [-10.22, 11.6, 35.17], [-3.64, 4.59, 34.93], [-10.07, 11.5, 32.72], [1.88, 5.26, 32.49], [-1.31, 7.53, 32.48], [-3.26, 2.03, 32.24], [-1.17, 7.41, 30.03], [-10.43, 11.79, 29.85], [-3.12, 1.91, 29.81], [-0.74, 2.52, 29.52], [-2.93, 1.76, 27.4], [-4.11, 4.34, 27.13], [-0.64, 2.36, 27.1], [3.93, 6.15, 27.24]], "relaxed_positions_A": [[-9.5, 11.4, 6.99], [-5.64, 6.25, 7.9], [-7.75, 3.42, 7.91], [-5.28, 8.42, 7.36], [-8.46, 8.26, 9.17], [-1.89, 5.83, 9.01], [-6.37, 9.09, 9.19], [-10.58, 5.28, 9.26], [-5.29, 8.34, 11.05], [-3.12, 9.09, 11.01], [-5.27, 6.08, 11.05], [-9.48, 11.4, 11.08], [-10.63, 5.33, 12.9], [-6.33, 9.11, 12.93], [-2.08, 6.07, 12.93], [-8.49, 8.33, 12.95], [-9.53, 11.37, 14.77], [-5.29, 6.07, 14.79], [-7.46, 3.04, 14.79], [-5.25, 8.37, 14.82], [-8.46, 8.37, 16.63], [-2.08, 6.07, 16.66], [-6.33, 9.11, 16.66], [-10.66, 5.29, 16.68], [-5.28, 8.33, 18.5], [-7.46, 3.04, 18.52], [-5.29, 6.07, 18.52], [-9.5, 11.41, 18.55], [-10.67, 5.36, 20.42], [-6.41, 9.13, 20.37], [-2.07, 6.09, 20.35], [-8.58, 8.36, 20.47], [-9.46, 11.33, 22.3], [-5.18, 5.96, 22.32], [-3.25, 9.09, 22.17], [-5.31, 8.27, 22.21], [-8.4, 8.26, 24.18], [-8.86, 6.12, 23.64], [-6.18, 8.9, 24.23], [-10.63, 5.07, 24.33], [-1.0, 5.33, 6.99], [-12.05, 6.25, 7.9], [-9.83, 9.49, 7.91], [-11.7, 8.42, 7.36], [0.04, 2.18, 9.17], [-8.3, 5.83, 9.01], [2.13, 3.02, 9.19], [2.25, 5.28, 9.26], [-11.71, 8.34, 11.05], [-9.54, 9.09, 11.01], [-11.69, 6.08, 11.05], [-0.98, 5.32, 11.08], [2.21, 5.33, 12.9], [2.17, 3.04, 12.93], [-8.5, 6.07, 12.93], [0.01, 2.26, 12.95], [-1.03, 5.29, 14.77], [-11.71, 6.07, 14.79], [-9.54, 9.11, 14.79], [-11.67, 8.37, 14.82], [0.04, 2.3, 16.63], [-8.5, 6.07, 16.66], [2.17, 3.04, 16.66], [2.18, 5.29, 16.68], [-11.7, 8.33, 18.5], [-9.54, 9.11, 18.52], [-11.71, 6.07, 18.52], [-1.0, 5.33, 18.55], [2.27, 5.27, 20.32], [-12.65, 9.02, 20.6], [-8.53, 6.11, 20.37], [0.08, 2.24, 20.38], [-0.95, 5.31, 22.14], [-11.57, 6.07, 22.48], [-9.59, 9.05, 22.42], [-11.75, 8.39, 22.68], [-0.16, 2.28, 24.08], [3.89, 6.13, 23.6], [1.87, 3.22, 24.53], [1.91, 5.43, 24.24], [-7.42, 5.33, 6.99], [0.78, 6.25, 7.9], [-1.33, 3.42, 7.91], [-3.2, 2.35, 7.36], [-2.04, 8.26, 9.17], [-10.39, 11.91, 9.01], [-4.29, 3.02, 9.19], [-4.16, 5.28, 9.26], [-3.21, 2.27, 11.05], [-1.04, 3.02, 11.01], [1.15, 6.08, 11.05], [-7.4, 5.32, 11.08], [-4.21, 5.33, 12.9], [-4.25, 3.04, 12.93], [0.0, 0.0, 12.93], [-2.07, 8.33, 12.95], [-7.45, 5.29, 14.77], [1.13, 6.07, 14.79], [-1.04, 3.04, 14.79], [-3.17, 2.3, 14.82], [-2.04, 8.37, 16.63], [0.0, 0.0, 16.66], [-4.25, 3.04, 16.66], [-4.24, 5.29, 16.68], [-3.2, 2.26, 18.5], [-1.04, 3.04, 18.52], [1.13, 6.07, 18.52], [-7.42, 5.33, 18.55], [-4.19, 5.33, 20.34], [-4.28, 3.04, 20.4], [-10.52, 12.11, 20.44], [-2.09, 8.34, 20.37], [-7.41, 5.27, 22.15], [1.25, 6.0, 22.18], [-1.01, 3.05, 22.18], [-3.12, 2.24, 22.18], [-2.02, 8.52, 23.98], [-2.38, 6.33, 23.49], [-4.55, 3.54, 23.24], [-4.19, 5.4, 24.3], [-3.1, 6.52, 43.26], [-6.14, 6.41, 43.45], [-9.38, 8.72, 43.15], [-6.93, 9.26, 42.97], [-9.15, 8.56, 40.83], [-3.61, 6.9, 40.54], [-6.75, 9.13, 40.61], [-8.72, 3.66, 40.33], [-6.63, 9.05, 38.13], [-9.61, 8.88, 37.89], [-6.42, 6.6, 37.89], [-4.04, 7.18, 37.65], [-6.26, 6.49, 35.44], [-7.06, 9.36, 35.21], [-3.87, 7.07, 35.2], [-12.21, 6.14, 34.97], [-3.72, 6.97, 32.76], [-6.69, 6.8, 32.53], [-9.88, 9.07, 32.52], [-7.5, 9.65, 32.28], [-9.76, 8.94, 30.1], [-4.15, 7.28, 29.88], [-7.36, 9.58, 29.8], [-9.31, 4.06, 29.48], [-7.28, 9.52, 27.53], [-12.4, 6.21, 26.73], [-9.27, 4.19, 27.05], [-5.44, 8.26, 25.65], [-11.64, 8.04, 43.26], [0.24, 1.85, 43.45], [-3.0, 4.16, 43.15], [-0.56, 4.71, 42.97], [-2.77, 4.0, 40.83], [-12.16, 8.42, 40.54], [-0.37, 4.57, 40.61], [1.99, 5.18, 40.33], [-0.26, 4.5, 38.13], [-3.23, 4.33, 37.89], [-0.04, 2.04, 37.89], [-12.58, 8.7, 37.65], [0.12, 1.94, 35.44], [-0.69, 4.8, 35.21], [-12.42, 8.59, 35.2], [-1.49, 7.65, 34.97], [-12.26, 8.49, 32.76], [-0.32, 2.24, 32.53], [-3.5, 4.51, 32.52], [-1.12, 5.09, 32.28], [-3.34, 4.38, 30.06], [-12.62, 8.72, 29.76], [-0.95, 4.96, 29.82], [1.44, 5.55, 29.6], [-0.65, 4.78, 27.47], [-1.52, 7.35, 26.86], [1.7, 5.47, 27.21], [1.97, 2.98, 26.26], [-5.27, 3.48, 43.26], [-3.97, 9.44, 43.45], [-11.55, 5.68, 43.15], [-9.1, 6.23, 42.97], [-11.32, 5.52, 40.83], [-5.78, 3.86, 40.54], [-8.91, 6.09, 40.61], [-6.56, 6.7, 40.33], [-8.8, 6.02, 38.13], [-11.77, 5.84, 37.89], [-8.59, 3.56, 37.89], [-6.21, 4.14, 37.65], [-8.43, 3.46, 35.44], [-9.23, 6.32, 35.21], [-6.04, 4.04, 35.2], [-10.04, 9.17, 34.97], [-5.88, 3.93, 32.76], [-8.86, 3.76, 32.53], [-12.05, 6.03, 32.52], [-9.66, 6.61, 32.28], [-11.87, 5.98, 30.11], [-6.43, 4.27, 29.81], [-9.52, 6.55, 29.83], [-7.08, 7.14, 29.46], [-9.43, 6.53, 27.44], [-10.07, 9.35, 26.78], [-7.18, 7.09, 27.06], [-7.0, 4.77, 27.17], [-9.48, 11.07, 43.26], [2.41, 4.89, 43.45], [-0.83, 7.2, 43.15], [-2.73, 1.67, 42.97], [-0.61, 7.04, 40.83], [-9.99, 11.45, 40.54], [-2.54, 1.54, 40.61], [-0.18, 2.15, 40.33], [-2.43, 1.46, 38.13], [-1.06, 7.36, 37.89], [2.13, 5.08, 37.89], [-10.41, 11.73, 37.65], [2.29, 4.98, 35.44], [-2.86, 1.77, 35.21], [-10.25, 11.63, 35.2], [-3.66, 4.62, 34.97], [-10.09, 11.53, 32.76], [1.85, 5.28, 32.53], [-1.33, 7.55, 32.52], [-3.29, 2.06, 32.28], [-1.17, 7.42, 30.04], [-10.47, 11.82, 29.89], [-3.14, 1.93, 29.86], [-0.75, 2.53, 29.53], [-2.95, 1.76, 27.42], [-4.12, 4.34, 27.17], [-0.67, 2.38, 27.13], [3.91, 6.17, 27.28]], "largest_force_eV_per_A": 0.05}, "notes_on_the_results": {"warnings": ["The joined cell has rearranged, moving an atom of O in RbLaO₂ by 1.7 Å, and another search could end elsewhere."]}, "run_times": ["structure search with the learned potential PET-MAD and D3 (232 atoms): 345 s on 16 vCPUs (Intel Xeon).", "r²SCAN+rVV10 potentials and edges of a bulk crystal in our DFT code, 2 runs (4 to 8 atoms): 6 to 8 s each on 16 vCPUs (AMD EPYC).", "HSE06 band edges of a bulk crystal in our DFT code, 2 runs (4 to 8 atoms): 8 to 15 s each on 16 vCPUs (AMD EPYC).", "r²SCAN+rVV10 relaxation of a slab in our DFT code, 3 runs (112 to 232 atoms): 98 to 2,160 s each on 16 vCPUs (AMD EPYC, Intel Xeon).", "r²SCAN+rVV10 single point of a slab in our DFT code, 3 runs (112 to 232 atoms): 106 to 1,199 s each on 16 vCPUs (AMD EPYC, Intel Xeon)."]}